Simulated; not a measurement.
{"formula": "Y3Al3Ge2", "space_group": "Cmcm", "property": "Bader charges", "method": {"name": "r²SCAN, with Bader's analysis of the density", "program": "our DFT code", "known_error": "In our tests on over 100 crystals, our DFT code's and VASP's mean charges of an element differed by 0.01 e in the median, and by about 0.3 e at most, in perchlorates, where our DFT code's match a calculation with all the electrons."}, "notes": ["Sites are numbered by element in the order of the structure's list, and are given only where an element's atoms differ by 0.05 e or more.", "A Bader charge is not an oxidation state: in a salt it's usually smaller, and in an alloy it also counts how the atoms share the space.", "Our own script averages the atoms' charges, and gives any maximum of the density on a bond between two like atoms of a non-metal or metalloid to those atoms.", "Electrons between the atoms, as in an electride, count as an atom's unless the density has a maximum there."], "caution": "Some of these results are doubtful; see the notes after them.", "values": {"mean_charges_e": {"Y": 1.53, "Al": null, "Ge": -2.43}, "charges_of_unlike_sites_e": {"Y1": 1.49, "Y2": 1.55}, "mean_basin_volumes_Å3": {"Y": 17.4, "Al": 18.4, "Ge": 32.2}, "electrons_outside_the_atoms_per_formula_unit": null}, "structure": {"cell": {"a": 4.068, "b": 11.1, "c": 15.602}, "sites": [["Y", "4c", 0, 0.0816, 0.25], ["Y", "8f", 0, 0.3641, 0.0937], ["Al", "4c", 0, 0.8126, 0.25], ["Al", "8f", 0, 0.074, 0.0573], ["Ge", "8f", 0, 0.3386, 0.6213]], "relaxed_in": "r²SCAN", "starting_structure": "a guess, made by putting other elements into a known structure and scaling its cell"}, "ground_state": {"method": "r²SCAN", "program": "our DFT code", "energy_above_hull_meV_per_atom": 85, "magnetic_order": "none"}, "notes_on_the_results": {"notes": ["The density has maxima away from the nuclei, whose 0.78 electrons per formula unit belong to no atom.", "Some are so faint that a small change of the density could remove them. Al has +0.35 e with them and about +0.09 without, so its charge is not settled.", "The basins leave out 2% of the cell, where the density is under 0.001 electrons per bohr³ or belongs to no atom."]}, "run_times": {"this_property": ["Our DFT code, r²SCAN single point with Bader charges (16 atoms, 288 k-points): 19 s on 16 vCPUs (AMD EPYC)."]}}